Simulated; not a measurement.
{"formula": "Al2TeO6", "space_group": "P4_2/mnm", "property": "elastic stiffness", "method": {"name": "r²SCAN, from the stresses under strains of about 1% with the atoms relaxed, at 0 K", "program": "dft", "known_error": "In our tests of r²SCAN on semiconductors and insulators without moments, the bulk modulus was typically 6% from the measured one (167 crystals), and the shear modulus 4%, mostly too high (57)."}, "notes": ["The constants are the independent ones, in Voigt's notation, with x along a and y in the plane of a and b.", "The first three moduli are a polycrystal's, as Hill's means of Reuss's and Voigt's bounds, and they give the sound speeds and the Debye temperature. The hydrostatic bulk modulus is a single crystal's, in the limit of zero pressure. The minimum conductivity is Cahill's estimate of what vibrations alone would carry in the same solid fully disordered, at high temperature, and isn't the crystal's.", "An elastically stable crystal can still have unstable vibrations.", "The values leave out spin–orbit coupling.", "The remaining notes are on the crystal's structure and ground state.", "The gap in r²SCAN is typically 20 to 30% too narrow, by our tests."], "structure": {"cell": {"a": 4.455, "c": 8.724}, "sites": [["Al", "4e", 0, 0, 0.335], ["Te", "2a", 0, 0, 0], ["O", "4f", 0.3066, 0.3066, 0], ["O", "8j", 0.3038, 0.3038, 0.332]], "relaxed_in": "r²SCAN", "starting_structure": "a guess, made by putting other elements into another crystal's structure, and relaxing or resizing it with learned potentials"}, "values": {"bulk_modulus_GPa": 228, "shear_modulus_GPa": 147, "young_modulus_GPa": 362, "poisson_ratio": 0.23, "elastically_stable": true, "elastic_constants_GPa": {"C11": 328, "C12": 177, "C13": 137, "C33": 512, "C44": 156, "C66": 234}, "density_g_per_cm3": 5.32, "hydrostatic_bulk_modulus_GPa": 225, "bulk_modulus_bounds_GPa": [225, 230], "shear_modulus_bounds_GPa": [137, 157], "universal_anisotropy_index": 0.76, "bulk_over_shear_modulus": 1.55, "young_moduli_along_x_y_z_GPa": [224, 224, 438], "linear_compressibilities_along_x_y_z_per_TPa": [1.7, 1.7, 1.05], "longitudinal_sound_speed_km_per_s": 8.92, "transverse_sound_speed_km_per_s": 5.25, "mean_sound_speed_km_per_s": 5.82, "debye_temperature_K": 815, "minimum_lattice_thermal_conductivity_W_per_m_K": 2.4}, "ground_state": {"method": "r²SCAN", "program": "dft", "energy_above_hull_meV_per_atom": 0, "magnetic_order": "none"}, "run_times": {"this_property": ["r²SCAN relaxation in a fixed cell for the elastic constants, 4 runs (18 atoms, 100 k-points, 4 steps): 9 to 12 s each on 16 vCPUs (AMD EPYC), summing to 41 s."]}}